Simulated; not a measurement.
{"reaction": "Al(CH3CH(CH3)O)(CH3)2 + SiH2 → Al(CH3CH(CH3)O)(SiH2CH3)(CH3)", "what": "Insertion in the gas: SiH2 inserts into the Al–CH3 bond.", "abbreviations": {"CH3CH(CH3)O": "isopropoxide"}, "about": "One reaction of two uncharged molecules in the gas. The first is a precursor for atomic layer or chemical vapour deposition, a fragment of one or the product of its earlier exchanges, and the other a co-reactant, etchant, by-product or radical that it may meet. Such reactions run where doses overlap, and are only analogues of those on a surface. The reaction was listed by rule, so the same pair may react faster in another way, and its molecules may never have been made. Each is taken as a monomer, though some, such as BH3 and many of Al's, dimerise. Formulas show which atoms are joined, and no multiple bonds.", "method": {"program": "PySCF 2.15.1, in Gaussian basis sets with density fitting. Elements beyond Kr have scalar-relativistic core potentials, and lighter ones no relativity.", "search": "The learned potential OrbMol-v2 searched each molecule's shapes, conformers and spins. It sought the path from random guesses with the bonds half made, and by drawing the free molecules together, and followed each saddle down on both sides. Isomers of one complex are taken to interconvert freely.", "structures": "The lowest few forms of each molecule and the lowest path's saddles were relaxed in ωB97X-D3(BJ), in def2-TZVP with def2-SVP on C and H. So were that path's intermediates, and the reactants' complex and the deepest one where the potential binds them by over 34 kJ/mol, in one whole spin. That functional also gave the harmonic vibrations (by finite differences), the dipoles, the Mayer bond orders and the Hirshfeld charges, whose free atoms are spherical, spin-restricted Hartree–Fock ones.", "energies": "Single points on those structures in def2-TZVPD, with no counterpoise correction. ωB97M-V is the main method, and each molecule has the spin that is lowest in it. Open shells are unrestricted, and so is a singlet saddle, pair's complex or molecule with a partly filled d shell, where ωB97X-D3(BJ) finds that lower. Those states were tested for stability only in that functional, from which the others start. The d⁰ molecules of Cr, Ru and Os were tested too, unless a doubt says otherwise, but are taken as open shells only where all four functionals prefer that by 8 kJ/mol or more, since exact exchange favours it. Other singlet molecules are restricted and untested. r²SCAN has no exact exchange, and usually puts barriers too low. Spin–orbit coupling is left out, but for the levels of free O, OH and halogen atoms, which are from separate first-order PBE0 runs in our DFT code.", "CCSD(T)": "On restricted Hartree–Fock orbitals with a frozen core, in def2-TZVPP, plus MP2's change on going to def2-QZVPP. It isn't extrapolated to a complete basis. Transition metals' outer s and p shells, and the d shells of Ga to Br and In to I, are correlated in these valence bases with no counterpoise correction, which overbinds their saddles and complexes (by up to 26 kJ/mol, or 39%, in a few tests in MP2).", "thermal_terms": "Ideal gases at 1 bar, of rigid rotors with unscaled harmonic vibrations, each in one conformer. The entropy of modes under about 100 cm⁻¹ is damped by Grimme's formula. All the methods share these terms.", "rates": "Transition-state theory from the free reactants over each saddle, with Eckart's tunnelling. That is in series with their meeting, as hard spheres 5 Å across, and with the products' parting, by detailed balance with such a meeting (or for a single product, with its falling apart at kT/h). They're forward rates, in the limit of high pressure, with any complex in a steady state. An error of 10 kJ/mol changes one eightfold at 300 °C. The shared entropies' error can be tenfold too, and isn't in the spread."}, "known_errors": ["Against measurements on small molecules, ωB97M-V missed three of our five marks. Its reaction enthalpies are off by 7 kJ/mol on average (8%) in 27 cases with no transition metal, which passed, and by 20 (24%) in 14 with one, which missed. Its 16 rates of abstraction are off threefold on average, which passed. Its 12 other rates are off twentyfold, and their changes between like cases by 106%, which missed. The worst are its only two of transition metals: Ti(NMe2)4 with NH3 is ten million times too slow, for no known reason, and Fe(CO)4 with H2, which changes spin, 20,000 times too fast. Its 20 activation energies are off by 7 kJ/mol (42%), which missed. In that order CCSD(T), which lacks that Ti case, is off by 6%, 16%, elevenfold, eightfold and 21%. Four more cases have no calculated rate. Nearly all the rates are of silanes and germanes, and none is of Mo, W, Ru, Rh or Ir, nor of an exchange between centres, a silylation, an addition to an oxo or a transfer of O.", "In 47 random cases with a rate, most of them small, a separate search from other random starts gave one over ten times higher in 1 (2%), by 300,000 times, and over ten times lower in 2.", "DFT refines only the potential's lowest saddle for a stage, unless that fails. "], "molecules": {"Al(CH3CH(CH3)O)(CH3)2": {"spin": "singlet", "reacting_bonds": ["Al–C 1.95 Å, order 1.08"], "charges_e": ["Al +0.61"], "dipole_D": 0.99, "symmetry_number": 1}, "SiH2": {"spin": "singlet", "dipole_D": 0.27, "symmetry_number": 2}, "Al(CH3CH(CH3)O)(SiH2CH3)(CH3)": {"spin": "singlet", "reacting_bonds": ["Al–Si 2.45 Å, order 0.92", "Si–C 1.89 Å, order 1.10"], "charges_e": ["Al +0.51", "Si +0.14"], "dipole_D": 0.94, "symmetry_number": 1}}, "the_parted_bond_in_the_product": "Al–C 3.68 Å, order 0.00", "reaction_enthalpy_at_298_K_kJ_mol": {"ωB97M-V": -209.3, "PW6B95-D3(BJ)": -226.9, "PBE0-D3(BJ)": -241.1, "r²SCAN-D4": -241.4, "CCSD(T)": -216.9, "range": "32.1 kJ/mol, 14% of their mean size", "signs": "agree"}, "of_which_zero_point_kJ_mol": 18.8, "reaction_entropy_at_298_K_J_mol_K": -168.8, "ωB97M-V_reaction_free_energy_at_1_bar_kJ_mol": {"100 °C": -146.1, "200 °C": -128.9, "300 °C": -111.8, "400 °C": -94.8}, "paths": [{"whole_spin": "singlet", "tries": 100, "path": "The lowest found. A lower one may exist.", "stages": [{"no_barrier": "On the potential the free reactants can fall together into the product with no barrier. ωB97X-D3(BJ) single points at 27 places on that approach, from +3 to -258 kJ/mol over those molecules in their lowest spins, show none over 4 kJ/mol, though one between two of them wouldn't show, and that functional and basis tend to bind more than ωB97M-V does."}], "lowest_complexes_found": [{"what": "the reactants' complex", "enthalpy_over_the_free_reactants_at_298_K_kJ_mol": {"ωB97M-V": -58.1, "PW6B95-D3(BJ)": -74.3, "PBE0-D3(BJ)": -80.8, "r²SCAN-D4": -80.5, "range": "22.7 kJ/mol, 31% of their mean size", "signs": "agree"}, "entropy_at_298_K_J_mol_K": -182.8, "parting": ["Al–C 1.97 Å, order 1.08"], "forming": ["Al–Si 2.59 Å, order 0.43", "Si–C 3.63 Å, order 0.00"], "other_bonds_between_the_two": ["C–Si 2.63 Å, order 0.23", "H–Si 2.07 Å, order 0.14"], "charge_on_the_first_reactants_atoms_e": -0.13}]}], "rates": {"no_saddle": "The methods enter only by the reaction's free energy, so their agreement says nothing of the rate's error.", "°C": [100, 200, 300, 400], "log10_rate_constant_cm3_per_molecule_and_s": {"hard spheres": [-9.3, -9.3, -9.3, -9.2]}, "ωB97M-V_log10_chance_per_collision": [0.0, 0.0, 0.0, 0.0], "ωB97M-V_limited_at_300_°C_by": "the reactants' meeting, so this is only a ceiling, and the need to line up can make the real rate far lower"}, "doubts": ["A single product has to lose its energy in collisions, so at a reactor's low pressure the rate can be far lower, or the product may fall apart in another way."], "run_times": ["search over shapes, conformers and spins, with the learned potential OrbMol-v2, 3 runs (3 to 23 atoms): 13 to 87 s each on 4 vCPUs (AMD EPYC, Intel Xeon).", "ωB97X-D3(BJ) relaxations and vibrations, and single points in four functionals, in PySCF, 2 runs (20 to 23 atoms): 726 to 1,590 s each on 8 vCPUs (AMD EPYC).", "ωB97X-D3(BJ) relaxations and vibrations, and single points in four functionals, in PySCF (3 atoms): 13 s on 4 vCPUs (AMD EPYC).", "search for a reaction's path, with the learned potential OrbMol-v2 (23 atoms): 737 s on 16 vCPUs (AMD EPYC).", "ωB97X-D3(BJ) single points along a path, in PySCF (23 atoms): 354 s on 8 vCPUs (Intel Xeon).", "ωB97X-D3(BJ) relaxation of a complex, its vibrations, and single points in four functionals, in PySCF (23 atoms): 1,200 s on 8 vCPUs (AMD EPYC).", "CCSD(T) in a triple-zeta basis, and MP2 in that and a quadruple-zeta one, in PySCF (20 atoms): 2,099 s on 16 vCPUs (Intel Xeon).", "CCSD(T) in a triple-zeta basis, and MP2 in that and a quadruple-zeta one, in PySCF (3 atoms): 7 s on 4 vCPUs (AMD EPYC).", "CCSD(T) in a triple-zeta basis, and MP2 in that and a quadruple-zeta one, in PySCF (23 atoms): 2,552 s on 32 vCPUs (AMD EPYC)."]}